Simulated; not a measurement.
{"formula": "Cs2RbTaPo4", "space_group": "I-42m", "property": "band gap", "method": {"name": "HSE06, without phonons or spin–orbit coupling, but for the values that name the coupling", "program": "dft", "known_error": "We have no test against measurement on compounds of Po or At, and in our tests on 56 of Tl, Pb or Bi, HSE06 without spin–orbit coupling missed the measured gap by 0.5 eV on average, and was usually too wide."}, "notes": ["The change that spin–orbit coupling makes to the gap is from HSE06 made self-consistent with it.", "In our tests on 16 gaps under 4 eV, HSE06 with the coupling was 0.2 eV narrower than measured on average, and it can be 1 eV narrower in an ionic crystal.", "Coordinates of k are in the reciprocal axes of the conventional cell.", "The remaining notes are on the crystal's structure and ground state.", "One compound that might be among its lowest competing phases, Ta₂₁Po₁₃ (structure by analogy, space group P6mm, with 136 atoms in its primitive cell), went uncalculated, so the energy above the hull may be too low.", "Nearly all the compounds of Po from which the hull is built are copies of like elements' compounds, so a missing competing phase is likelier than usual."], "structure": {"cell": {"a": 9.248, "c": 8.839}, "sites": [["Cs", "4c", 0, 0.5, 0], ["Rb", "2a", 0, 0, 0], ["Ta", "2b", 0, 0, 0.5], ["Po", "8i", 0.1694, 0.1694, 0.3236]], "relaxed_in": "r²SCAN+rVV10", "starting_structure": "a guess, made by putting other elements into another crystal's structure, with its cell estimated from like compounds, by learned potentials and a fit to DFT's volumes"}, "values": {"band_gap_eV": 1.81, "gap_type": "direct", "valence_top_at": "zone-boundary point k = (1, 0, 0)", "conduction_bottom_at": "zone-boundary point k = (1, 0, 0)", "least_direct_gap_eV": 1.81, "band_gap_with_spin_orbit_eV": 1.32, "least_direct_gap_with_spin_orbit_eV": 1.32}, "ground_state": {"method": "r²SCAN+rVV10", "program": "dft", "energy_above_hull_meV_per_atom": 23, "band_gap_eV": 1.42, "band_gap_with_spin_orbit_eV": 0.97, "magnetic_order": "none"}, "run_times": {"this_property": ["HSE06 single point with band energies (8 atoms, 45 k-points, bands at 3 k-points): 27 s on 16 vCPUs (AMD EPYC).", "HSE06 single point (8 atoms, 16 k-points): 22 s on 16 vCPUs (Intel Xeon).", "HSE06+SOC single point (8 atoms, 16 k-points): 2.0 min on 16 vCPUs (AMD EPYC).", "Together these used 46 vCPU-minutes."]}}